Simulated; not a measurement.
{"series": "Adsorption of SiHMe3 on fluorinated crystalline oxides", "what_changes": "the oxide", "about": "These values are gathered from the members' own records, and the series may have further members that aren't given here. A pair of members is compared in the methods that have both. The methods disagree on it if two put it in opposite orders, each by more than any stated margin, and it's otherwise too close to tell if one is within that margin. Signs are counted likewise. A percentage is null where the mean size is within the margin. Agreement between methods doesn't show that they're right.", "quantities": [{"quantity": "adsorption energy, in eV", "methods_and_checks": ["Plane-wave PAW DFT, with one adsorbate in a periodic slab's cell. A learned potential proposed the poses, r²SCAN+rVV10 relaxed the best, and the other functionals took its lowest structure, which they relaxed again on metals and left as it was elsewhere, so another form may be lower in them. Each value is for the lowest structure found in which the adsorbate stays whole, counted from the clean slab and the free adsorbate, and is negative for binding. A member that reacted in every start, or in effect in its lowest structure, is missing. Reactions weren't searched for and no barrier was calculated, so a member with no remark on a lower product may be only metastable too. Members can also differ in their cell, as each one's coverage shows, and unlike surfaces in their slab's thickness and in how fully they're ended."], "members": [{"member": "fluorinated α-Al₂O₃(0001), with 15.3 bridging F per nm²", "note": "0.7 per nm²; no bond to the surface; its class is unchecked against measurements", "r²SCAN+rVV10": -0.27, "rev-vdW-DF2": -0.25, "RPBE-D3": -0.3, "HSE06-D3": -0.37, "ωB97M-V": -0.31}, {"member": "α-cristobalite SiO₂(101) with 4.9 F per nm²", "note": "0.6 per nm²; no bond to the surface; its class is unchecked against measurements", "r²SCAN+rVV10": -0.39, "rev-vdW-DF2": -0.35, "RPBE-D3": -0.38, "HSE06-D3": -0.46, "ωB97M-V": -0.42}, {"member": "fluorinated anatase TiO₂(101), with 5.2 terminal F and 5.2 bridging F per nm²", "note": "0.9 per nm²; no bond to the surface; the search also met a lower product of a reaction, at -1.63 eV in r²SCAN+rVV10; that product may have a partly filled band, so its energy may depend more than usual on the coverage; its class is unchecked against measurements; its own record has a doubt", "r²SCAN+rVV10": -0.38, "rev-vdW-DF2": -0.29, "RPBE-D3": -0.4, "HSE06-D3": -0.48, "ωB97M-V": -0.41}, {"member": "fluorinated wurtzite ZnO(10-10), with 11.9 F per nm²", "note": "0.7 per nm²; H partly bonded to the surface's Zn at 1.88 Å; counted from a metastable form of the clean slab; its class is unchecked against measurements", "r²SCAN+rVV10": -0.72, "rev-vdW-DF2": -0.52, "RPBE-D3": -0.56, "HSE06-D3": -0.68, "ωB97M-V": -0.64}, {"member": "fluorinated β-Ga₂O₃(010), with 2.9 terminal F and 8.7 bridging F per nm²", "note": "0.7 per nm²; H bonded to the surface's Ga at 1.71 Å; counted from a metastable form of the clean slab; the search also met a lower product of a reaction, at -2.00 eV in r²SCAN+rVV10; its class is unchecked against measurements", "r²SCAN+rVV10": -1.2, "rev-vdW-DF2": -1.04, "RPBE-D3": -0.95, "HSE06-D3": -1.16, "ωB97M-V": -1.11}, {"member": "fluorinated bixbyite Y₂O₃(111), with 3.1 bridging F per nm²", "note": "0.5 per nm²; H partly bonded to the surface's Y at 2.70 Å; its class is unchecked against measurements", "r²SCAN+rVV10": -0.88, "rev-vdW-DF2": -0.75, "RPBE-D3": -0.85, "HSE06-D3": -1.14, "ωB97M-V": -0.9}, {"member": "fluorinated monoclinic ZrO₂(-111), with 18.0 F per nm²", "note": "0.8 per nm²; H bonded to the surface's Zr at 2.18 Å, with 1 Zr–F bond of the slab opened; counted from a metastable form of the clean slab; its class is unchecked against measurements", "r²SCAN+rVV10": -0.8, "rev-vdW-DF2": -0.69, "RPBE-D3": -0.68, "HSE06-D3": -0.98, "ωB97M-V": -0.83}, {"member": "fluorinated bixbyite In₂O₃(111), with 3.4 bridging F per nm²", "note": "0.6 per nm²; H partly bonded to the surface's In at 2.05 Å; the search also met a lower product of a reaction, at -1.60 eV in r²SCAN+rVV10; that product may have a partly filled band, so its energy may depend more than usual on the coverage; its class is unchecked against measurements; its own record has a doubt", "r²SCAN+rVV10": -0.88, "rev-vdW-DF2": -0.72, "RPBE-D3": -0.7, "HSE06-D3": -0.96, "ωB97M-V": -0.85}, {"member": "fluorinated rutile SnO₂(110), with 4.7 terminal F and 4.7 bridging F per nm²", "note": "0.8 per nm²; H partly bonded to the surface's Sn at 2.06 Å; the search also met a lower product of a reaction, at -2.66 eV in r²SCAN+rVV10; that product may have a partly filled band, so its energy may depend more than usual on the coverage; its class is unchecked against measurements; its own record has a doubt", "r²SCAN+rVV10": -0.53, "rev-vdW-DF2": -0.44, "RPBE-D3": -0.34, "HSE06-D3": -0.57, "ωB97M-V": -0.48}, {"member": "fluorinated monoclinic HfO₂(-111), with 18.3 F per nm²", "note": "0.8 per nm²; H bonded to the surface's Hf at 2.15 Å, with 1 Hf–F bond of the slab opened; counted from a metastable form of the clean slab; its class is unchecked against measurements", "r²SCAN+rVV10": -0.84, "rev-vdW-DF2": -0.69, "RPBE-D3": -0.66, "HSE06-D3": -0.98, "ωB97M-V": -0.84}], "agreement": {"margin": 0.05, "all methods": {"on_each_member's_sign": {"agree": 10, "disagree": 0}, "on_each_pair's_order": {"agree": 34, "disagree": 1, "too_close_to_tell": 10}}, "rev-vdW-DF2 against r²SCAN+rVV10": {"on_each_member's_sign": {"agree": 10, "disagree": 0}, "on_each_pair's_order": {"agree": 38, "disagree": 0, "too_close_to_tell": 7}, "mean_difference": 0.115, "mean_absolute_difference_as_percent_of_the_mean_size": 16.7, "mean_absolute_difference_in_changes_between_members_as_percent_of_their_mean_size": 19.6}, "RPBE-D3 against r²SCAN+rVV10": {"on_each_member's_sign": {"agree": 10, "disagree": 0}, "on_each_pair's_order": {"agree": 36, "disagree": 1, "too_close_to_tell": 8}, "mean_difference": 0.107, "mean_absolute_difference_as_percent_of_the_mean_size": 17.0, "mean_absolute_difference_in_changes_between_members_as_percent_of_their_mean_size": 34.8}, "HSE06-D3 against r²SCAN+rVV10": {"on_each_member's_sign": {"agree": 10, "disagree": 0}, "on_each_pair's_order": {"agree": 38, "disagree": 0, "too_close_to_tell": 7}, "mean_difference": -0.089, "mean_absolute_difference_as_percent_of_the_mean_size": 15.2, "mean_absolute_difference_in_changes_between_members_as_percent_of_their_mean_size": 31.6}, "ωB97M-V against r²SCAN+rVV10": {"on_each_member's_sign": {"agree": 10, "disagree": 0}, "on_each_pair's_order": {"agree": 39, "disagree": 0, "too_close_to_tell": 6}, "mean_difference": 0.01, "mean_absolute_difference_as_percent_of_the_mean_size": 5.8, "mean_absolute_difference_in_changes_between_members_as_percent_of_their_mean_size": 16.6}}}]}